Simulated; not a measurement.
{"formula": "Ba3As2S7", "space_group": "C2/c", "property": "Bader charges", "method": {"name": "r²SCAN+rVV10, with Bader's analysis of the density", "program": "our DFT code", "known_error": "In our tests on over 100 crystals, our DFT code's and VASP's mean charges of an element differed by 0.01 e in the median, and by about 0.3 e at most, in perchlorates, where our DFT code's match a calculation with all the electrons."}, "notes": ["Sites are numbered by element in the order of the structure's list, and are given only where an element's atoms differ by 0.05 e or more.", "A Bader charge is not an oxidation state: in a salt it's usually smaller, and in an alloy it also counts how the atoms share the space.", "Our own script averages the atoms' charges, and gives any maximum of the density on a bond between two like atoms of a non-metal or metalloid to those atoms.", "The remaining notes are on the crystal's structure and ground state.", "The gap in r²SCAN+rVV10 is typically 20 to 30% too narrow, by our tests."], "values": {"mean_charges_e": {"Ba": 1.5, "As": 0.82, "S": -0.88}, "charges_of_unlike_sites_e": {"S1": -0.96, "S2": -0.68, "S3": -1.03, "S4": -1.06, "S5": -0.43, "S6": -1.0, "S7": -1.0}, "mean_basin_volumes_Å3": {"Ba": 26.1, "As": 23.5, "S": 29.8}}, "structure": {"cell": {"a": 18.323, "b": 12.146, "c": 13.07, "beta": 110.54}, "sites": [["Ba", "8f", 0.0964, 0.0055, 0.1698], ["Ba", "8f", 0.109, 0.495, 0.6811], ["Ba", "8f", 0.1309, 0.2594, 0.4415], ["As", "8f", 0.0779, 0.2886, 0.9143], ["As", "8f", 0.2206, 0.0168, 0.9831], ["S", "8f", 0.046, 0.25, 0.6179], ["S", "8f", 0.0544, 0.2592, 0.1788], ["S", "8f", 0.0756, 0.4749, 0.9136], ["S", "8f", 0.0875, -0.0024, 0.414], ["S", "8f", 0.1381, 0.2558, 0.1058], ["S", "8f", 0.2428, 0.0974, 0.6277], ["S", "8f", 0.2442, 0.1012, 0.3643]], "relaxed_in": "r²SCAN+rVV10", "starting_structure": "a guess, made by putting other elements into another crystal's structure, and relaxing or resizing it with learned potentials"}, "ground_state": {"method": "r²SCAN+rVV10", "program": "our DFT code", "energy_above_hull_meV_per_atom": 7, "magnetic_order": "none"}, "run_times": {"this_property": ["Our DFT code, r²SCAN+rVV10 single point with Bader charges (48 atoms, 30 k-points): 58 s on 16 vCPUs (AMD EPYC)."]}}